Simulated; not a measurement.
{"series": "Thermal ALD from MoCl5 and SiH4 and then H2", "what_changes": "the film or its face", "about": "These values are gathered from the members' own records, and the series may have further members that aren't given here. A pair of members is compared in the methods that have both. The methods disagree on it if two put it in opposite orders, each by more than any stated margin, and it's otherwise too close to tell if one is within that margin. Signs are counted likewise. A percentage is null where the mean size is within the margin. Agreement between methods doesn't show that they're right.", "quantities": [{"quantity": "the width of the film's window of self-limited growth up to 400 °C, in K (25 for each temperature in it)", "methods_and_checks": ["Our own mean-field simulations of thermal ALD on one face of the film, every 25 °C from 50 to 650 °C, with rate constants from plane-wave DFT: rev-vdW-DF2's structures and vibrations, and each functional's single points. Doses are 10 Pa of the precursor for 2 s and 100 Pa of each co-reactant for 10 s. optB88-vdW is close kin to rev-vdW-DF2, and RPBE has no dispersion, which can give a molecule a false barrier to landing. The model has only the film's own surface and buries free carbon only where a quantity says so, so it can miss the decomposition that ends a real window. It assumes that by-products never return, so that an uphill cycle can run, that a dose of Si or B limits itself, and that just one layer of a compound film can react in a cycle, and mixes freely. It also assumes that H and a co-reactant's own species don't crowd the precursor's, though in DFT's layers they do. Many windows rest on that, so a note gives rev-vdW-DF2's value with shared crowding where it differs. Each cycle has its own list of steps, whose choice can change a carbon-bearing precursor's growth hundreds of times, and decide whether there is any. A full layer can jam, since a step's products need their whole size in it, which can give a false lack of growth. Growth can be very sensitive to those sizes: making one residue 7% smaller cut one cycle's a hundredfold, and giving fragments that differ only in H their own sizes, in place of one, moved some onsets by over 200 K, in several functionals alike. Growth counts as the film's where it's near its composition, the precursor doesn't go on depositing with its residues, and no one foreign solid stays favoured, with over one atom a nm² of its foreign elements on the face, through all the doses (in unlimited growth, the precursor's) of the last cycle, or of most of the last ones where they swing. One usually is after some dose, so a real film may be impure. Growth doesn't count as self-limited where a longer dose of the precursor, or of a co-reactant with Al or Zn, was found to raise the deposit steeply, to several layers. All four functionals put every checked deposition from a halide, a carbonyl or RuO4 too far uphill, by about half of its enthalpy's mean size, so a lack of growth, or etching, may be false even where they agree. This model missed our pass mark against published processes (70% of each outcome right, and temperatures within 50 K, better than guessing their median and 75% in order). So did an earlier version, whose cases guided its changes. It ran at its own doses, on flat faces, and is fitted to no case, but wasn't built blind to any. Growth counted, self-limited or not, at any temperature that the paper tried, unless one foreign solid stayed favoured. The figures are rev-vdW-DF2's. Its new cases are too few for a pass. Of 6 processes that grew the metal, it grew it in 3, but all of those are just old cases with one more dose. In 6 that grew an oxide or a nitride, it grew no metal, but nothing else either. For 7 precursors, its temperatures of decomposition were a mean 219 K from the published ones (42% of the absolute temperature; +162 K with its sign), or 120 K (23%; +40 K) if their carbon can become graphite, against 85 K for guessing their median. Many of the published ones are only upper bounds, and one is disputed. On the old cases, which are no test of the changes, it grew the metal in 19 of the 24 that did (RPBE in 4, and rev-vdW-DF2 in 2 if every adsorbate crowds every other), and wrongly in 3 of the 11 that didn't. It was off by 78 K (16%; +58 K) in 18 lowest reported temperatures of growth, against 47 K for guessing, and by 267 K (50%; +255 K) in 8 of decomposition, or 126 K (24%; +37 K) with graphite, against 86 K. Temperatures outside 50 to 650 °C count as those ends, and without graphite 9 of the 15 precursors didn't decompose below 650 °C. Most of the processes that grew the metal burn the ligands of Ru, Rh or Ir, and none confirms the model's growth from a chloride, or of a silicide or an aluminide. The model also missed our pass mark on published processes for Co, Cu, Ni, Pt, W and four nitrides, with no silicide or aluminide among them. They were listed beforehand, but the model was then changed after runs on closely related cycles, and a few weren't calculated. In rev-vdW-DF2 it grew the metal in 13 of 15 that did (7 if every adsorbate crowds every other, and 4 in RPBE), though two of those were only a Cu precursor's own decomposition. The count stayed at 13 until more of nitrogen's steps were added, which made it 14, but that came after these results had been seen, so the gain is no test. It grew the metal in just 2 of 12 more that had been set aside as poorer tests. It grew a conducting nitride in 2 of 10 that did, and only from 450 °C. Of 28 that gave an oxide, another nitride or nothing, it wrongly grew the conductor in 11 (4 with that crowding), and nothing in 14. With O₂ or O₃ as the only co-reactant, all 12 processes of Co, Cu, Ni and W really gave oxides, but it gave the metal in 7. It was off by a mean 122 K (23% of the absolute temperature; +89 K with its sign) in 11 lowest reported temperatures of growth, most of all on the nitrides, against 79 K for guessing their median. In 11 temperatures of decomposition, many only bounds and none on Cu or Ni, it was off by 264 K (51%; +264 K), or 135 K (26%; +84 K) with graphite, against 66 K. Those figures count as 650 °C the 2 that didn't grow below that, and the 7 that didn't decompose (1 with graphite)."], "members": [{"member": "Mo₃Si(110)", "note": "MoCl4 leaves as fast as its vapour pressure in the model allows at 75 °C in optB88-vdW. That rate is an upper bound, and the pressure can be several powers of ten off, so any etching, onset or end of growth there is unsure. In rev-vdW-DF2 at 50 to 400 °C a dose converts or removes nearly all of the main solid in the one layer within reach, so with a deeper reach it might go on.", "rev-vdW-DF2": 0.0, "r²SCAN+rVV10": 0.0, "optB88-vdW": 0.0, "RPBE": 0.0}, {"member": "Mo₅Si₃(110)", "note": "MoCl4 leaves as fast as its vapour pressure in the model allows at 50 to 75 °C in optB88-vdW. That rate is an upper bound, and the pressure can be several powers of ten off, so any etching, onset or end of growth there is unsure. In rev-vdW-DF2 at 200 to 400 °C a dose converts or removes nearly all of the main solid in the one layer within reach, so with a deeper reach it might go on.", "rev-vdW-DF2": 0.0, "r²SCAN+rVV10": 0.0, "optB88-vdW": 0.0, "RPBE": 0.0}, {"member": "hexagonal MoSi₂(10-11)", "note": "MoCl4 leaves as fast as its vapour pressure in the model allows at 50 °C in optB88-vdW. That rate is an upper bound, and the pressure can be several powers of ten off, so any etching, onset or end of growth there is unsure. In rev-vdW-DF2 at 100 to 400 °C a dose converts or removes nearly all of the main solid in the one layer within reach, so with a deeper reach it might go on. Near or below the simulated amounts of Cl*, DFT's layers rebuild the face or react, so their saturation is unsure, and a real face may go on reacting.", "rev-vdW-DF2": 0.0, "r²SCAN+rVV10": 0.0, "optB88-vdW": 0.0, "RPBE": 0.0}, {"member": "tetragonal MoSi₂(110)", "note": "With shared crowding, 225 K. At 325 °C rev-vdW-DF2 favours solid MoCl2 after MoCl5, by 0.48 eV an atom. The model keeps such atoms on top, for another dose to remove, so a real film may be less pure, or that solid. MoCl4 leaves as fast as its vapour pressure in the model allows at 50 to 75 °C in optB88-vdW. That rate is an upper bound, and the pressure can be several powers of ten off, so any etching, onset or end of growth there is unsure. Up to 400 °C the film is etched as MoCl4 in only some functionals (375 to 400 °C in RPBE), so that may be their error. In rev-vdW-DF2 at 100 to 400 °C a dose converts or removes nearly all of the main solid in the one layer within reach, so with a deeper reach it might go on.", "rev-vdW-DF2": 175.0, "r²SCAN+rVV10": 0.0, "optB88-vdW": 175.0, "RPBE": 0.0}, {"member": "tetragonal MoSi₂(112)", "note": "In rev-vdW-DF2 at 200 to 400 °C a dose converts or removes nearly all of the main solid in the one layer within reach, so with a deeper reach it might go on. Near or below the simulated amounts of Cl* and Si*, DFT's layers rebuild the face or react, so their saturation is unsure, and a real face may go on reacting.", "rev-vdW-DF2": 0.0, "r²SCAN+rVV10": 0.0, "optB88-vdW": 0.0, "RPBE": 0.0}], "agreement": {"margin": 25.0, "all methods but RPBE": {"on_each_member's_sign": {"agree": 0, "disagree": 0, "too_close_to_tell": 5}, "on_each_pair's_order": {"agree": 0, "disagree": 0, "too_close_to_tell": 10}}, "all methods": {"on_each_member's_sign": {"agree": 0, "disagree": 0, "too_close_to_tell": 5}, "on_each_pair's_order": {"agree": 0, "disagree": 0, "too_close_to_tell": 10}}, "r²SCAN+rVV10 against rev-vdW-DF2": {"on_each_member's_sign": {"agree": 0, "disagree": 0, "too_close_to_tell": 5}, "on_each_pair's_order": {"agree": 0, "disagree": 0, "too_close_to_tell": 10}, "mean_difference": -35.0, "mean_absolute_difference_as_percent_of_the_mean_size": 100.0, "mean_absolute_difference_in_changes_between_members_as_percent_of_their_mean_size": 100.0}, "optB88-vdW against rev-vdW-DF2": {"on_each_member's_sign": {"agree": 1, "disagree": 0, "too_close_to_tell": 4}, "on_each_pair's_order": {"agree": 4, "disagree": 0, "too_close_to_tell": 6}, "mean_difference": 0.0, "mean_absolute_difference_as_percent_of_the_mean_size": 0.0, "mean_absolute_difference_in_changes_between_members_as_percent_of_their_mean_size": 0.0}, "RPBE against rev-vdW-DF2": {"on_each_member's_sign": {"agree": 0, "disagree": 0, "too_close_to_tell": 5}, "on_each_pair's_order": {"agree": 0, "disagree": 0, "too_close_to_tell": 10}, "mean_difference": -35.0, "mean_absolute_difference_as_percent_of_the_mean_size": 100.0, "mean_absolute_difference_in_changes_between_members_as_percent_of_their_mean_size": 100.0}}}]}